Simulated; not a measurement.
{"property": "segregation of a dopant, solute or vacancy to a planar fault", "host": "InAs", "host_structure": "zinc-blende", "fault": "coherent twin boundary on (1 1 1)", "guest": "C on a site of In, at a charge of +1", "series": ["Guests on sites of In at the coherent twin boundary on (1 1 1) in zinc-blende InAs"], "definition": "A segregation energy is that of the cell with the guest at a site, less that with it at the reference, 8.4 Å from the fault's middle. A negative one means that the fault binds the guest. The twin is a rotated one, which keeps the crystal's polarity. The cell has a uniform background of opposite charge, and no free carriers. The record is for this charge alone, which needn't be the stable one. The fault is polar: in r²SCAN an electron's potential energy steps by +0.012 eV across it, as the height rises towards the cation face. So a positive guest lies 0.012 eV higher anywhere below the fault, until free carriers screen the step. Its energies are shifted to count from the crystal on the other side, with the repeated cell's own field taken out. Every method takes r²SCAN's step, so they agree more than they otherwise would.", "method": "r²SCAN, with plane waves and PAW, in a fixed periodic cell of 240 sites, in which the faults lie 18 Å apart and the guest 15.0 Å from its images. The learned potential PET-MAD, which knows no charge, relaxed 20 starts, with the guest or its neighbours pushed off each site. r²SCAN relaxed every atom, from each ideal site, shaken and without symmetry. The plane waves faded out smoothly about a cutoff of 390 eV, with Gaussian smearing of 0.01 eV, and energies are taken to zero width. The k-mesh was 2×2×1, shifted off Γ. The DFT code's search for lower electronic states ran on each final structure, and included magnetic ones. HSE06 and PBEsol repeated the main sites as single points on r²SCAN's structures, at 390 and 390 eV. The structures were scaled by 0.996 for PBEsol, which brings the pure host to that functional's own volume. There is no spin–orbit coupling, and no vibration or temperature. Neighbours are listed out to 3.23 Å, or to 1.22 times the nearest one's distance if that is more.", "known_errors": "No segregation energy has been checked against a measurement. Wider or longer cells moved ten guests' energies by 0.003 eV (3%) on average, and at most by 0.019. A search with about three times the starts, and harder shakes, changed one of 32 cases drawn at random by over 0.01 eV: an interstitial H, by 0.08. None of those guests had a lone pair.", "segregation_energy_on_the_site_nearest_the_fault's_middle_eV": {"r2SCAN": 0.044, "HSE06": 0.036, "PBEsol": 0.032}, "agreement": "The methods agree on the sign. They span 0.012, or 32% of their mean size.", "lowest_site_near_the_fault": {"height_ang": 2.21, "segregation_energy_eV": {"r2SCAN": -0.035, "HSE06": -0.038, "PBEsol": -0.042}}, "sites": [{"height_ang": -1.33, "segregation_energy_eV": {"r2SCAN": 0.044, "HSE06": 0.036, "PBEsol": 0.032}, "r2SCAN": {"without_the_guest": {"stacking": "hexagonal", "neighbours_ang": "3 As at 2.647, 1 As at 2.654", "bader_charge_e": 0.85}, "neighbours_ang": "3 As at 2.113, 1 As at 2.140", "move_off_the_site_ang": 0.02, "bader_charge_e": -0.8, "gap_on_a_mesh_that_misses_the_band_edges_eV": 0.73}}, {"height_ang": 2.21, "segregation_energy_eV": {"r2SCAN": -0.035, "HSE06": -0.038, "PBEsol": -0.042}, "r2SCAN": {"without_the_guest": {"stacking": "cubic", "neighbours_ang": "4 As at 2.645", "bader_charge_e": 0.85}, "neighbours_ang": "2 As at 2.114, 2 As at 2.117", "move_off_the_site_ang": 0.01, "bader_charge_e": -0.8, "gap_on_a_mesh_that_misses_the_band_edges_eV": 0.74}}, {"height_ang": -4.86, "segregation_energy_eV": {"r2SCAN": 0.027}, "r2SCAN": {"without_the_guest": {"stacking": "cubic", "neighbours_ang": "4 As at 2.645", "bader_charge_e": 0.85}, "neighbours_ang": "1 As at 2.112, 3 As at 2.121", "move_off_the_site_ang": 0.01, "bader_charge_e": -0.8, "gap_on_a_mesh_that_misses_the_band_edges_eV": 0.72}}, {"height_ang": 5.73, "segregation_energy_eV": {"r2SCAN": -0.002}, "r2SCAN": {"without_the_guest": {"stacking": "cubic", "neighbours_ang": "4 As at 2.645", "bader_charge_e": 0.84}, "neighbours_ang": "1 As at 2.112, 3 As at 2.120", "move_off_the_site_ang": 0.0, "bader_charge_e": -0.8, "gap_on_a_mesh_that_misses_the_band_edges_eV": 0.73}}, {"height_ang": -8.38, "role": "the reference", "stands_at_eV": 0.012, "r2SCAN": {"without_the_guest": {"stacking": "cubic", "neighbours_ang": "4 As at 2.645", "bader_charge_e": 0.84}, "neighbours_ang": "1 As at 2.112, 3 As at 2.120", "move_off_the_site_ang": 0.01, "bader_charge_e": -0.8, "gap_on_a_mesh_that_misses_the_band_edges_eV": 0.73}}], "clean_fault_r2SCAN": {"energy_mJ_per_m2": 13.7, "expansion_along_the_normal_ang": 0.008, "volume_for_each_site_ang3": 28.51}, "perfect_crystal_r2SCAN": {"space_group": "F-43m (216)", "unstrained_cell_to_which_the_indices_refer": {"a_ang": 6.109, "b_ang": 6.109, "c_ang": 6.109, "alpha": 90.0, "beta": 90.0, "gamma": 90.0}, "bulk_modulus_at_fixed_shape_and_sites_GPa": 57, "unstrained_gap_eV": 0.09}, "structures_r2SCAN": {"about": "The atoms are those nearest the guest, in Å from it, with z along the fault's normal.", "cell_ang": [[12.959, -7.482, 0.0], [0.0, 14.964, 0.0], [0.0, 0.0, 35.287]], "at_a_height_of_-1.33_ang": ["C 0.000 0.000 0.000", "As 1.727 0.998 -0.695", "As -0.003 -1.997 -0.694", "As -1.729 0.997 -0.695", "As -0.003 -0.001 2.140", "In 2.051 1.183 -3.422", "In 0.000 -2.368 -3.421", "In -2.051 1.183 -3.423", "In 4.185 -0.068 0.047", "In 2.034 3.659 0.048", "In 2.149 -3.592 0.046", "In -4.186 -0.067 0.048", "In -2.037 3.658 0.047", "In 2.118 1.223 3.399", "In -2.154 -3.594 0.049", "In -0.002 -2.450 3.399", "In -2.124 1.224 3.399"], "at_the_reference": ["C 0.000 0.000 0.000", "As -0.001 0.000 2.112", "As 1.730 0.999 -0.707", "As -0.001 -1.999 -0.708", "As -1.732 0.998 -0.708", "In -2.123 -1.226 3.372", "In 2.123 -1.226 3.372", "In 0.000 2.452 3.372", "In 2.048 1.181 -3.438", "In -2.049 1.181 -3.440", "In -0.001 -2.367 -3.439", "In 2.049 3.652 0.023", "In 4.187 -0.052 0.023", "In -2.138 -3.602 0.023", "In -4.187 -0.052 0.023", "In -2.052 3.651 0.023", "In 2.136 -3.603 0.023"]}, "run_times": ["r²SCAN relaxation of the perfect crystal, in the DFT code (2 atoms): 10 s on 8 vCPUs (AMD EPYC).", "r²SCAN relaxation of a fault, with single points of it and of the perfect crystal, in the DFT code, 2 runs (20 to 40 atoms): 141 to 866 s each on 16 vCPUs (AMD EPYC, Intel Xeon).", "a search of a guest's sites and forms on the learned potential PET-MAD (240 atoms): 136 s on 16 vCPUs (AMD EPYC).", "r²SCAN runs of the wide cell without a guest, in the DFT code, 2 runs (240 atoms): 124 to 528 s each on 16 vCPUs (AMD EPYC, AMD EPYC 9755).", "r²SCAN relaxation and single point of a guest at one site, in the DFT code, 2 runs (240 atoms): 1,844 to 3,379 s each on 16 vCPUs (AMD EPYC, Intel Xeon).", "r²SCAN relaxation and single point of a guest at one site, in the DFT code, 3 runs (240 atoms): 59 to 62 s each on one H100.", "HSE06 single points on r²SCAN's structures, in the DFT code (240 atoms): 163 s on one H100.", "PBEsol search for the perfect crystal's volume, in the DFT code (2 atoms): 4 s on 8 vCPUs (AMD EPYC).", "PBEsol single points on r²SCAN's structures, in the DFT code, 3 runs (240 atoms): 21 to 25 s each on one H100."]}